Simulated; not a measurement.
{"reaction": "NiCl2 + Ga(CH3)3 → Ni(CH3)Cl + Ga(CH3)2Cl", "what": "Exchange of ligands in the gas: Cl on Ni changes places with CH3 on the Ga of Ga(CH3)3.", "about": "One reaction of two uncharged molecules in the gas. The first is a precursor for atomic layer or chemical vapour deposition, a fragment of one or the product of its earlier exchanges, and the other a co-reactant, etchant, by-product or radical that it may meet. Such reactions run where doses overlap, and are only analogues of those on a surface. The reaction was listed by rule, so the same pair may react faster in another way, and its molecules may never have been made. Each is taken as a monomer, though some, such as BH3 and many of Al's, dimerise. Formulas show which atoms are joined, and no multiple bonds.", "method": {"program": "PySCF 2.15.1, in Gaussian basis sets with density fitting. Elements beyond Kr have scalar-relativistic core potentials, and lighter ones no relativity.", "search": "The learned potential OrbMol-v2 searched each molecule's shapes, conformers and spins. It sought the path from random guesses with the bonds half made, and by drawing the free molecules together, and followed each saddle down on both sides. Isomers of one complex are taken to interconvert freely.", "structures": "The lowest few forms of each molecule and the lowest path's saddles were relaxed in ωB97X-D3(BJ), in def2-TZVP with def2-SVP on C and H. So were that path's intermediates, and the reactants' complex and the deepest one where the potential binds them by over 34 kJ/mol, in one whole spin. That functional also gave the harmonic vibrations (by finite differences), the dipoles, the Mayer bond orders and the Hirshfeld charges, whose free atoms are spherical, spin-restricted Hartree–Fock ones.", "energies": "Single points on those structures in def2-TZVPD, with no counterpoise correction. ωB97M-V is the main method, and each molecule has the spin that is lowest in it. Open shells are unrestricted, and so is a singlet saddle, pair's complex or molecule with a partly filled d shell, where ωB97X-D3(BJ) finds that lower. Those states were tested for stability only in that functional, from which the others start. The d⁰ molecules of Cr, Ru and Os were tested too, unless a doubt says otherwise, but are taken as open shells only where all four functionals prefer that by 8 kJ/mol or more, since exact exchange favours it. Other singlet molecules are restricted and untested. r²SCAN has no exact exchange, and usually puts barriers too low. Spin–orbit coupling is left out, but for the levels of free O, OH and halogen atoms, which are from separate first-order PBE0 runs in our DFT code.", "CCSD(T)": "On restricted Hartree–Fock orbitals with a frozen core, in def2-TZVPP, plus MP2's change on going to def2-QZVPP. It isn't extrapolated to a complete basis. Transition metals' outer s and p shells, and the d shells of Ga to Br and In to I, are correlated in these valence bases with no counterpoise correction, which overbinds their saddles and complexes (by up to 26 kJ/mol, or 39%, in a few tests in MP2).", "thermal_terms": "Ideal gases at 1 bar, of rigid rotors with unscaled harmonic vibrations, each in one conformer. The entropy of modes under about 100 cm⁻¹ is damped by Grimme's formula. All the methods share these terms.", "rates": "Transition-state theory from the free reactants over each saddle, with Eckart's tunnelling. That is in series with their meeting, as hard spheres 5 Å across, and with the products' parting, by detailed balance with such a meeting (or for a single product, with its falling apart at kT/h). They're forward rates, in the limit of high pressure, with any complex in a steady state. An error of 10 kJ/mol changes one eightfold at 300 °C. The shared entropies' error can be tenfold too, and isn't in the spread."}, "known_errors": ["Against measurements on small molecules, ωB97M-V missed three of our five marks. Its reaction enthalpies are off by 7 kJ/mol on average (8%) in 27 cases with no transition metal, which passed, and by 20 (24%) in 14 with one, which missed. Its 16 rates of abstraction are off threefold on average, which passed. Its 12 other rates are off twentyfold, and their changes between like cases by 106%, which missed. The worst are its only two of transition metals: Ti(NMe2)4 with NH3 is ten million times too slow, for no known reason, and Fe(CO)4 with H2, which changes spin, 20,000 times too fast. Its 20 activation energies are off by 7 kJ/mol (42%), which missed. In that order CCSD(T), which lacks that Ti case, is off by 6%, 16%, elevenfold, eightfold and 21%. Four more cases have no calculated rate. Nearly all the rates are of silanes and germanes, and none is of Mo, W, Ru, Rh or Ir, nor of an exchange between centres, a silylation, an addition to an oxo or a transfer of O.", "In 47 random cases with a rate, most of them small, a separate search from other random starts gave one over ten times higher in 1 (2%), by 300,000 times, and over ten times lower in 2.", "DFT refines only the potential's lowest saddle for a stage, unless that fails. "], "molecules": {"NiCl2": {"spin": "triplet", "reacting_bonds": ["Ni–Cl 2.07 Å, order 1.15"], "charges_e": ["Ni +0.41"], "dipole_D": 0.01, "symmetry_number": 2}, "Ga(CH3)3": {"spin": "singlet", "reacting_bonds": ["Ga–C 1.97 Å, order 1.03"], "charges_e": ["Ga +0.52"], "dipole_D": 0.0, "symmetry_number": 6}, "Ni(CH3)Cl": {"spin": "triplet", "other_spins_over_it_kJ_mol": {"singlet, as one determinant that mixes spins (⟨S²⟩ is 0.72 in ωB97M-V), so the pure spin's gap can be twice this": {"ωB97M-V": 41.3, "PW6B95-D3(BJ)": 36.0, "PBE0-D3(BJ)": 41.9, "r²SCAN-D4": 31.2}}, "reacting_bonds": ["Ni–C 1.92 Å, order 1.07"], "charges_e": ["Ni +0.45"], "dipole_D": 3.09, "symmetry_number": 1}, "Ga(CH3)2Cl": {"spin": "singlet", "reacting_bonds": ["Ga–Cl 2.17 Å, order 1.04"], "charges_e": ["Ga +0.53"], "dipole_D": 2.94, "symmetry_number": 2}}, "reaction_enthalpy_at_298_K_kJ_mol": {"ωB97M-V": 7.2, "PW6B95-D3(BJ)": 7.8, "PBE0-D3(BJ)": 5.9, "r²SCAN-D4": 13.9, "CCSD(T)": 10.7, "range": "8.0 kJ/mol, 88% of their mean size", "signs": "agree"}, "of_which_zero_point_kJ_mol": -0.7, "reaction_entropy_at_298_K_J_mol_K": 25.2, "ωB97M-V_reaction_free_energy_at_1_bar_kJ_mol": {"100 °C": -2.5, "200 °C": -5.5, "300 °C": -8.5, "400 °C": -11.4}, "paths": [{"whole_spin": "triplet", "tries": 64, "path": "The lowest found. A lower one may exist.", "stages": [{"no_barrier": "On the potential the free reactants can fall together into an intermediate with both the old and the new bonds with no barrier. ωB97X-D3(BJ) single points at 25 places on that approach, from +2 to -120 kJ/mol over those molecules in their lowest spins, show none over 4 kJ/mol, though one between two of them wouldn't show, and that functional and basis tend to bind more than ωB97M-V does."}, {"no_barrier": "On the potential the free products can fall together into an intermediate with both the old and the new bonds with no barrier. ωB97X-D3(BJ) single points at 23 places on that approach, from +5 to -135 kJ/mol over those molecules in their lowest spins, show none over 4 kJ/mol, though one between two of them wouldn't show, and that functional and basis tend to bind more than ωB97M-V does."}], "lowest_complexes_found": [{"what": "the products' complex", "enthalpy_over_the_free_reactants_at_298_K_kJ_mol": {"ωB97M-V": -128.5, "PW6B95-D3(BJ)": -128.2, "PBE0-D3(BJ)": -131.3, "r²SCAN-D4": -130.7, "range": "3.1 kJ/mol, 2% of their mean size", "signs": "agree"}, "entropy_at_298_K_J_mol_K": -145.9, "parting": ["Ni–Cl 2.27 Å, order 0.59", "Ga–C 4.57 Å, order 0.00"], "forming": ["Ni–C 1.93 Å, order 1.06", "Ga–Cl 2.38 Å, order 0.49"], "other_bonds_between_the_two": ["Cl–Ga 2.38 Å, order 0.49"], "charge_on_the_first_reactants_atoms_e": -0.01, "spin_on_them": 1.78}, {"what": "an intermediate with both the old and the new bonds", "enthalpy_over_the_free_reactants_at_298_K_kJ_mol": {"ωB97M-V": -90.6, "PW6B95-D3(BJ)": -91.3, "PBE0-D3(BJ)": -94.6, "r²SCAN-D4": -99.9, "range": "9.3 kJ/mol, 10% of their mean size", "signs": "agree"}, "entropy_at_298_K_J_mol_K": -149.0, "parting": ["Ni–Cl 2.23 Å, order 0.70", "Ga–C 2.24 Å, order 0.43"], "forming": ["Ni–C 2.07 Å, order 0.70", "Ga–Cl 2.41 Å, order 0.42"], "other_bonds_between_the_two": ["Ni–Ga 2.61 Å, order 0.15"], "charge_on_the_first_reactants_atoms_e": -0.11, "spin_on_them": 1.87}]}], "rates": {"no_saddle": "The methods enter only by the reaction's free energy, so their agreement says nothing of the rate's error.", "°C": [100, 200, 300, 400], "log10_rate_constant_cm3_per_molecule_and_s": {"ωB97M-V": [-9.7, -9.6, -9.5, -9.5], "PW6B95-D3(BJ)": [-9.7, -9.6, -9.5, -9.5], "PBE0-D3(BJ)": [-9.7, -9.6, -9.5, -9.5], "r²SCAN-D4": [-10.2, -9.9, -9.7, -9.6], "CCSD(T)": [-9.9, -9.7, -9.6, -9.5], "range": [0.5, 0.3, 0.2, 0.1]}, "ωB97M-V_log10_chance_per_collision": [-0.2, -0.1, -0.1, -0.1], "ωB97M-V_limited_at_300_°C_by": "the reactants' meeting, so this is only a ceiling, and the need to line up can make the real rate far lower"}, "doubts": ["Some of these results are doubtful; see the notes after them."], "notes_on_the_results": {"doubts": ["At 100 °C and 1 bar a complex's free energy in ωB97M-V is 72 kJ/mol under both the free reactants' and the products'. So once collisions have cooled it the pair can be held there, and the products may come far more slowly than this rate, which counts only free reactants."]}, "run_times": ["search over shapes, conformers and spins, with the learned potential OrbMol-v2, 4 runs (3 to 13 atoms): 12 to 34 s each on 4 vCPUs (AMD EPYC, Intel Xeon).", "ωB97X-D3(BJ) relaxations and vibrations, and single points in four functionals, in PySCF, 2 runs (3 to 6 atoms): 515 to 596 s each on 16 vCPUs (AMD EPYC).", "ωB97X-D3(BJ) relaxations and vibrations, and single points in four functionals, in PySCF, 2 runs (10 to 13 atoms): 248 to 341 s each on 4 vCPUs (Intel Xeon).", "search for a reaction's path, with the learned potential OrbMol-v2 (16 atoms): 384 s on 16 vCPUs (AMD EPYC).", "ωB97X-D3(BJ) single points along a path, in PySCF, 2 runs (16 atoms): 5,946 to 8,666 s each on 8 vCPUs (AMD EPYC).", "ωB97X-D3(BJ) relaxation of a complex, its vibrations, and single points in four functionals, in PySCF, 2 runs (16 atoms): 2,615 to 4,027 s each on 8 vCPUs (AMD EPYC).", "CCSD(T) in a triple-zeta basis, and MP2 in that and a quadruple-zeta one, in PySCF, 4 runs (3 to 13 atoms): 296 to 850 s each on 8 vCPUs (AMD EPYC, Intel Xeon)."]}